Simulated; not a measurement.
{"series": "Adsorption of the hydrogen halides on fluorinated wurtzite ZnO(10-10), with 11.9 F per nm², beyond DFT", "what_changes": "the halogen", "about": "These values are gathered from the members' own records, and the series may have further members that aren't given here. A pair of members is compared in the methods that have both. The methods disagree on it if two put it in opposite orders, each by more than any stated margin, and it's otherwise too close to tell if one is within that margin. Signs are counted likewise. A percentage is null where the mean size is within the margin. Agreement between methods doesn't show that they're right.", "quantities": [{"quantity": "adsorption energy, in eV", "methods_and_checks": ["Plane-wave PAW DFT, with one adsorbate in a periodic slab's cell. A learned potential proposed the poses, r²SCAN+rVV10 relaxed the best, and the other functionals took its lowest structure, which they relaxed again on metals and left as it was elsewhere, so another form may be lower in them. Each value is for the lowest structure found in which the adsorbate stays whole, counted from the clean slab and the free adsorbate, and is negative for binding. A member that reacted in every start, or in effect in its lowest structure, is missing. Reactions weren't searched for and no barrier was calculated, so a member with no remark on a lower product may be only metastable too. Members can also differ in their cell, as each one's coverage shows, and unlike surfaces in their slab's thickness and in how fully they're ended. The methods beyond DFT are single points on r²SCAN+rVV10's structures. The RPA takes the whole slab and PBEsol's orbitals, and rSE adds renormalised single excitations. A CCSD(T)-corrected value is RPA+rSE's on the slab, or failing that r²SCAN+rVV10's, plus CCSD(T)'s difference from it on a capped cluster."], "members": [{"member": "HF", "note": "0.7 per nm²; hydrogen-bonded; counted from a metastable form of the clean slab; the search also met a lower product of a reaction, at -1.30 eV in r²SCAN+rVV10; in r²SCAN+rVV10 its class is unchecked against measurements; in RPA+rSE its class is unchecked against measurements", "RPA+rSE": -0.52, "RPA": -0.37, "r²SCAN+rVV10": -0.61, "rev-vdW-DF2": -0.41, "RPBE-D3": -0.33, "HSE06-D3": -0.43, "ωB97M-V": -0.53}, {"member": "HCl", "note": "0.7 per nm²; hydrogen-bonded; counted from a metastable form of the clean slab; the search also met a lower product of a reaction, at -1.73 eV in r²SCAN+rVV10; in r²SCAN+rVV10 its class is unchecked against measurements; in RPA+rSE its class is unchecked against measurements; a value beyond DFT has a doubt", "RPA+rSE": -0.38, "RPA": -0.2, "r²SCAN+rVV10": -0.46, "rev-vdW-DF2": -0.3, "RPBE-D3": -0.24, "HSE06-D3": -0.35, "ωB97M-V": -0.38}], "agreement": {"margin": 0.05, "all methods": {"on_each_member's_sign": {"agree": 2, "disagree": 0}, "on_each_pair's_order": {"agree": 1, "disagree": 0}}, "RPA against RPA+rSE": {"on_each_member's_sign": {"agree": 2, "disagree": 0}, "on_each_pair's_order": {"agree": 1, "disagree": 0}, "mean_difference": 0.165, "mean_absolute_difference_as_percent_of_the_mean_size": 36.7, "mean_absolute_difference_in_changes_between_members_as_percent_of_their_mean_size": 21.4}, "r²SCAN+rVV10 against RPA+rSE": {"on_each_member's_sign": {"agree": 2, "disagree": 0}, "on_each_pair's_order": {"agree": 1, "disagree": 0}, "mean_difference": -0.085, "mean_absolute_difference_as_percent_of_the_mean_size": 18.9, "mean_absolute_difference_in_changes_between_members_as_percent_of_their_mean_size": 7.1}, "rev-vdW-DF2 against RPA+rSE": {"on_each_member's_sign": {"agree": 2, "disagree": 0}, "on_each_pair's_order": {"agree": 1, "disagree": 0}, "mean_difference": 0.095, "mean_absolute_difference_as_percent_of_the_mean_size": 21.1, "mean_absolute_difference_in_changes_between_members_as_percent_of_their_mean_size": 21.4}, "RPBE-D3 against RPA+rSE": {"on_each_member's_sign": {"agree": 2, "disagree": 0}, "on_each_pair's_order": {"agree": 1, "disagree": 0}, "mean_difference": 0.165, "mean_absolute_difference_as_percent_of_the_mean_size": 36.7, "mean_absolute_difference_in_changes_between_members_as_percent_of_their_mean_size": 35.7}, "HSE06-D3 against RPA+rSE": {"on_each_member's_sign": {"agree": 2, "disagree": 0}, "on_each_pair's_order": {"agree": 1, "disagree": 0}, "mean_difference": 0.06, "mean_absolute_difference_as_percent_of_the_mean_size": 13.3, "mean_absolute_difference_in_changes_between_members_as_percent_of_their_mean_size": 42.9}, "ωB97M-V against RPA+rSE": {"on_each_member's_sign": {"agree": 2, "disagree": 0}, "on_each_pair's_order": {"agree": 1, "disagree": 0}, "mean_difference": -0.005, "mean_absolute_difference_as_percent_of_the_mean_size": 1.1, "mean_absolute_difference_in_changes_between_members_as_percent_of_their_mean_size": 7.1}}}]}